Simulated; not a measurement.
{"series": "Tensile strength of grain boundaries of Cu (fcc) with Au", "what_changes": "the boundary, and with it the coverage", "about": "These values are gathered from the members' own records, and the series may have further members that aren't given here. A pair of members is compared in the methods that have both. The methods disagree on it if two put it in opposite orders, each by more than any stated margin, and it's otherwise too close to tell if one is within that margin. Signs are counted likewise. A percentage is null where the mean size is within the margin. Agreement between methods doesn't show that they're right.", "quantities": [{"quantity": "the ideal tensile strength, in GPa", "methods_and_checks": ["Plane-wave PAW DFT in VASP 6.6.1 (our patched build, which its runs name), at 0 K, without vibrations or spin–orbit coupling. A periodic bicrystal is stretched along its boundaries' normal, with its width held at the bulk's and no shear strain, and its atoms are relaxed at each step. The strength is the highest normal stress on that path. r²SCAN, PBEsol and RPBE each have a path of their own, on their own lattice and with their own random shaking. The cell is too small for a crack or a dislocation to start locally, so this is an ideal strength, far above a real one. In our tests, other shaking and a finer k-mesh changed 15 strengths of six boundaries by a median 2%, but one by over 10% (Cu with Bi), and moved Cu's stresses before the peak by up to 9% of its strength, and Al's by about 5%. Merely rerunning an Ir boundary that rearranges changed its strength by up to 12%. Doubling the cell's narrow side lowered the strength of Mo's Σ5 (310) by 11%, and made the Σ3 (111) of Mo and W give way sooner too, but didn't change that of NiAl's Σ5 (310). A second code, our DFT code, with the unstretched cell's height and shear relaxed, gave seven r²SCAN strengths from 5% lower to 0.5% higher. This sort passed its lab check, of the sign of a guest's effect in metals, but with no margin. By the median of two or three boundaries, r²SCAN had the right sign for 36 of 37 pairs of guest and metal that mechanical tests find embrittled, and for 4 of 6 that they find strengthened. Three of those six changes are within 2% of zero, and it wrongly has Th weaken Ir by about 30%. Two more pairs had too few values. Most of the measurements are loose, and the strengths' sizes are unchecked."], "members": [{"member": "Σ5 (210)[001] symmetric tilt boundary, at 7.0 atoms per nm²", "r²SCAN": 19.3, "PBEsol": 21.0, "RPBE": 14.6}, {"member": "Σ5 (310)[001] symmetric tilt boundary, at 4.9 atoms per nm²", "note": "At its highest point in RPBE the fixed cell also bears a shear stress, of up to 6% of its strength, so grains that were free to slide might give another value.", "r²SCAN": 17.0, "PBEsol": 18.7, "RPBE": 12.9}], "agreement": {"margin": 1.1, "all methods": {"on_each_member's_sign": {"agree": 2, "disagree": 0}, "on_each_pair's_order": {"agree": 1, "disagree": 0}}, "PBEsol against r²SCAN": {"on_each_member's_sign": {"agree": 2, "disagree": 0}, "on_each_pair's_order": {"agree": 1, "disagree": 0}, "mean_difference": 1.7, "mean_absolute_difference_as_percent_of_the_mean_size": 9.4, "mean_absolute_difference_in_changes_between_members_as_percent_of_their_mean_size": 0.0}, "RPBE against r²SCAN": {"on_each_member's_sign": {"agree": 2, "disagree": 0}, "on_each_pair's_order": {"agree": 1, "disagree": 0}, "mean_difference": -4.4, "mean_absolute_difference_as_percent_of_the_mean_size": 24.2, "mean_absolute_difference_in_changes_between_members_as_percent_of_their_mean_size": 26.1}}}, {"quantity": "its change from that of the clean boundary, in per cent", "methods_and_checks": ["Plane-wave PAW DFT in VASP 6.6.1 (our patched build, which its runs name), at 0 K, without vibrations or spin–orbit coupling. A periodic bicrystal is stretched along its boundaries' normal, with its width held at the bulk's and no shear strain, and its atoms are relaxed at each step. The strength is the highest normal stress on that path. r²SCAN, PBEsol and RPBE each have a path of their own, on their own lattice and with their own random shaking. The cell is too small for a crack or a dislocation to start locally, so this is an ideal strength, far above a real one. In our tests, other shaking and a finer k-mesh changed 15 strengths of six boundaries by a median 2%, but one by over 10% (Cu with Bi), and moved Cu's stresses before the peak by up to 9% of its strength, and Al's by about 5%. Merely rerunning an Ir boundary that rearranges changed its strength by up to 12%. Doubling the cell's narrow side lowered the strength of Mo's Σ5 (310) by 11%, and made the Σ3 (111) of Mo and W give way sooner too, but didn't change that of NiAl's Σ5 (310). A second code, our DFT code, with the unstretched cell's height and shear relaxed, gave seven r²SCAN strengths from 5% lower to 0.5% higher. This sort passed its lab check, of the sign of a guest's effect in metals, but with no margin. By the median of two or three boundaries, r²SCAN had the right sign for 36 of 37 pairs of guest and metal that mechanical tests find embrittled, and for 4 of 6 that they find strengthened. Three of those six changes are within 2% of zero, and it wrongly has Th weaken Ir by about 30%. Two more pairs had too few values. Most of the measurements are loose, and the strengths' sizes are unchecked."], "members": [{"member": "Σ5 (210)[001] symmetric tilt boundary, at 7.0 atoms per nm²", "r²SCAN": 0.5, "PBEsol": -1.7, "RPBE": -1.4}, {"member": "Σ5 (310)[001] symmetric tilt boundary, at 4.9 atoms per nm²", "note": "At its highest point in RPBE the fixed cell also bears a shear stress, of up to 6% of its strength, so grains that were free to slide might give another value.", "r²SCAN": -2.8, "PBEsol": 0.6, "RPBE": 1.2}], "agreement": {"margin": 10.0, "all methods": {"on_each_member's_sign": {"agree": 0, "disagree": 0, "too_close_to_tell": 2}, "on_each_pair's_order": {"agree": 0, "disagree": 0, "too_close_to_tell": 1}}, "PBEsol against r²SCAN": {"on_each_member's_sign": {"agree": 0, "disagree": 0, "too_close_to_tell": 2}, "on_each_pair's_order": {"agree": 0, "disagree": 0, "too_close_to_tell": 1}, "mean_difference": 0.6, "mean_absolute_difference_as_percent_of_the_mean_size": null, "mean_absolute_difference_in_changes_between_members_as_percent_of_their_mean_size": null}, "RPBE against r²SCAN": {"on_each_member's_sign": {"agree": 0, "disagree": 0, "too_close_to_tell": 2}, "on_each_pair's_order": {"agree": 0, "disagree": 0, "too_close_to_tell": 1}, "mean_difference": 1.05, "mean_absolute_difference_as_percent_of_the_mean_size": null, "mean_absolute_difference_in_changes_between_members_as_percent_of_their_mean_size": null}}}]}